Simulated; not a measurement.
{"formula": "MgTaNbO6", "space_group": "P2_12_12", "property": "lattice thermal conductivity", "of": {"temperature_K": 300}, "method": {"name": "the phonons' Boltzmann equation with three-phonon, four-phonon and isotope scattering, and wave-like tunnelling between branches, on forces from r²SCAN", "program": "The DFT code, phono3py 4.13 and FourPhonon 1.3, with our own scripts for the force constants", "known_error": "In our test of r²SCAN near 300 K on 44 crystals that are bonded in three dimensions, it lay typically 13% above single crystals' measured values and 50% above polycrystals', and one in ten was off by a factor of 2."}, "notes": ["Ta and Nb are ordered here on sites with like surroundings, over which a real sample may mix them at random. The conductivity is the ordered model's. Scattering by disorder is left out, so the disordered alloy's may be several times lower, above all where it mixes unlike masses.", "The conductivity is a mean over directions, for the perfect lattice as it is at 0 K, whether or not that survives to this temperature.", "The force constants were fitted to the forces in 70 randomly displaced supercells, with Born charges found by perturbation theory with r²SCAN.", "The strongest bonds set the cubic forces' share, which says little of a loosely held atom.", "The carriers' medians are weighted by the heat that each mode carries, and that of the free path needn't be the product of the other two. These medians follow whichever modes still carry the heat, so more scattering can raise them.", "Branches are counted from the lowest at each wavevector.", "The phonons' mesh has 147 wavevectors, and a listed mode's share of the heat is that of all its equivalent wavevectors together. The modes nearest Γ also stand for the longer waves that the mesh misses, so their shares, and those of the lowest frequencies, depend on the mesh.", "Tunnelling between branches is in the conductivity, and is left out of the shares of the heat and of the medians.", "Wavevectors q are in the reciprocal axes of the conventional cell.", "The values leave out spin–orbit coupling.", "The remaining notes are on the crystal's structure and ground state.", "In a wide-gap oxide of Ti, V, Nb, Ta, Mo or W, the gap in r²SCAN is typically 0 to 15% below the measured edge of absorption, by our tests."], "caution": "Some of these results are doubtful; see the notes after them.", "values": {"conductivity_W_per_m_K": 5.8, "conductivity_by_axis_W_per_m_K": {"a": 7.4, "b": 4.8, "c": 5.2}, "isotopically_pure_conductivity_W_per_m_K": 5.8, "conductivity_in_100_nm_grains_W_per_m_K": 3.7, "conductivity_by_axis_within_one_100_nm_grain_W_per_m_K": {"a": 4.9, "b": 2.9, "c": 3.4}, "frequency_below_which_heat_is_carried_in_100_nm_grains_cm-1": {"50%": 72, "90%": 251}, "percent_of_heat_by_the_lowest_three_branches_in_100_nm_grains": 56, "lattice_thermal_diffusivity_mm2_per_s": 2.2, "isochoric_heat_capacity_MJ_per_m3_K": 2.69, "heat_carriers": {"median_free_path_nm": 53, "median_speed_km_per_s": 3.0, "median_lifetime_ps": 17, "percent_of_heat_capacity_that_carries_half_the_heat": 0.53}, "frequency_below_which_heat_is_carried_cm-1": {"50%": 59, "90%": 168}, "percent_of_heat_by_frequency_cm-1": {"0 to 50": 42, "50 to 100": 40, "100 to 150": 6, "150 to 200": 3, "200 to 250": 2, "250 to 300": 2, "over 300": 4}, "percent_of_heat_by_branch": {"1": 28, "2": 22, "3": 19, "4": 4, "5": 7, "6": 3, "7 to 108": 16}, "modes_that_carry_the_most_heat": [{"branch": 1, "at": "q = (0, 1/3, 1/7)", "equivalent_wavevectors": 4, "frequency_cm-1": 34, "speed_km_per_s": 2.9, "lifetime_ps": 86, "percent_of_heat": 6.0}, {"branch": 3, "at": "q = (1/7, 0, 0)", "equivalent_wavevectors": 2, "frequency_cm-1": 60, "speed_km_per_s": 5.6, "lifetime_ps": 25, "percent_of_heat": 4.4}, {"branch": 1, "at": "q = (1/7, 1/3, 0)", "equivalent_wavevectors": 4, "frequency_cm-1": 39, "speed_km_per_s": 3.1, "lifetime_ps": 52, "percent_of_heat": 4.2}, {"branch": 3, "at": "q = (0, 1/3, 0)", "equivalent_wavevectors": 2, "frequency_cm-1": 46, "speed_km_per_s": 5.2, "lifetime_ps": 34, "percent_of_heat": 4.2}, {"branch": 1, "at": "q = (1/7, 1/3, 1/7)", "equivalent_wavevectors": 8, "frequency_cm-1": 48, "speed_km_per_s": 3.1, "lifetime_ps": 26, "percent_of_heat": 3.8}, {"branch": 3, "at": "q = (0, 0, 1/7)", "equivalent_wavevectors": 2, "frequency_cm-1": 49, "speed_km_per_s": 5.5, "lifetime_ps": 21, "percent_of_heat": 2.9}, {"branch": 2, "at": "q = (0, 0, 1/7)", "equivalent_wavevectors": 2, "frequency_cm-1": 30, "speed_km_per_s": 3.5, "lifetime_ps": 49, "percent_of_heat": 2.8}, {"branch": 1, "at": "q = (1/7, 0, 0)", "equivalent_wavevectors": 2, "frequency_cm-1": 33, "speed_km_per_s": 3.4, "lifetime_ps": 41, "percent_of_heat": 2.6}], "heat_capacity_weighted_anharmonic_linewidth_percent_of_frequency": 1.5, "cubic_forces_at_classical_thermal_displacements_percent_of_harmonic": 14, "four_phonon_percent_of_heat_carrying_phonons_scattering": 3, "tunnelling_percent_of_conductivity": 9}, "structure": {"cell": {"a": 5.034, "b": 14.202, "c": 5.715}, "sites": [["Mg", "2a", 0, 0, 0.0812], ["Mg", "2b", 0, 0.5, 0.5927], ["Ta", "4c", 0.0051, 0.3394, 0.0721], ["Nb", "4c", 0.005, 0.1588, 0.5659], ["O", "4c", 0.1593, 0.079, 0.3634], ["O", "4c", 0.1599, 0.4204, 0.8675], ["O", "4c", 0.1664, 0.7436, 0.375], ["O", "4c", 0.1712, 0.755, 0.8758], ["O", "4c", 0.1785, 0.0959, 0.8529], ["O", "4c", 0.1787, 0.4039, 0.3568]], "relaxed_in": "r²SCAN", "starting_structure": "a guess, made by putting other elements into another crystal's structure, and relaxing or resizing it with learned potentials"}, "ground_state": {"method": "r²SCAN", "program": "dft", "energy_above_hull_meV_per_atom": 0, "magnetic_order": "none"}, "notes_on_the_results": {"notes": ["The conductivity would be 2% higher without four-phonon scattering, and unchanged in the relaxation-time approximation.", "Our own correction for the longest sound waves, which phono3py's mesh samples poorly, gives 18% of the conductivity.", "The grains' walls are taken to scatter every phonon. The conductivity in grains includes 0.55 W/(m K) of tunnelling, which was calculated again with the walls' scattering added to the modes' widths. The values by axis within one grain include tunnelling.", "Tunnelling isn't calculated again for the mean values without four-phonon scattering and with one isotope of each element, but is held at 0.54 W/(m K).", "By the fitted force constants, the lowest optical mode at Γ is 67 cm⁻¹, moving the atoms mostly along c, with 55% of its kinetic energy on Ta, 26% on Nb and 19% on O; and the lowest mode of the waves that double the cell, at q = (0, 1/2, 0), is 40 cm⁻¹, moving the atoms mostly along c, with 49% of its kinetic energy on Ta, 23% on Nb and 23% on O. Under 40 cm⁻¹ the fit can be off by tens of cm⁻¹, and can hide a weak instability. A mode can be low because its atoms are heavy, so these shares needn't show which atom is held most loosely.", "A separate calculation of its harmonic spectrum, by frozen waves, found no imaginary mode at its own wavevectors."]}, "run_times": {"this_property": ["Drawing of randomly displaced supercells: 4 s on 4 vCPUs (AMD EPYC).", "r²SCAN single point, 74 runs: from 13 s (108 atoms, 4 k-points) to 1.7 min (180 atoms, 6 k-points) on 16 vCPUs, summing to 42 min.", "r²SCAN DFPT permittivity and Born charges with their ground state (36 atoms, 24 k-points, further k-points of its own for the field's response): 35 s on 16 vCPUs (Intel Xeon).", "phono3py and FourPhonon, phonon Boltzmann transport with three-phonon scattering and randomly sampled four-phonon processes, after a fit of force constants to given forces (36 atoms, 147 three-phonon q-points): 13 min on 16 vCPUs (AMD EPYC).", "Together these used 15 vCPU-hours."]}}